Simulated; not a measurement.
{"material": "Pm-3m NbRh₃(100) on Fd-3m ZnGa₂O₄(100)", "family": "metals on semiconductors and insulators", "design": {"substrate": "ZnGa2O4", "film": "NbRh3", "fit": 1}, "method": "One abrupt interface between two stoichiometric slabs in vacuum, at 0 K, with the film strained to the substrate. Indices are on the axes of each space group's standard setting. Each crystal was relaxed beforehand in r²SCAN+rVV10 in VASP. The learned potential PET-MAD ranked its faces and endings, and with D3 chose the arrangement, and but for magnetic metals and some other magnets set the film's thinning and inner displacements and each slab's far face, which DFT holds as they are. r²SCAN+rVV10 in our DFT code (PAW, 480 eV, dipole correction) relaxed up to 6 Å on each side of the interface, and the same atoms of each slab alone, for up to three pairs of endings. The values are those of the pair with the highest work of separation less the cost of its two cuts, which is the potential's less what the bare slabs gain in DFT. That pair's bare substrate is then looked up in a table, made once beforehand, of the slabs that this library's calculations relaxed for the same cut of that face. The lowest in the same cell and on the same k-mesh is taken, unless one on another mesh, or in a smaller cell that tiles this one, is clearly lower. Any with more paired anions is passed over. The table's slab is run as it stands, in this cell and on this k-mesh, and here it's 0.52 J/m² lower than the search's own. So the work of separation, the substrate's bare levels and the dipole are that slab's. The bare film is the search's own, and may not be its lowest. The field that carries the joined cell's band edges to the interface is still fitted with the search's own slab. Band edges are those of the unstrained bulk crystals in HSE06, plus any spin–orbit shift, lined up by the atoms' potentials in each slab's middle, and followed to the interface along any field there. The spin–orbit shifts of ZnGa₂O₄ are from r²SCAN in VASP. For ZnGa₂O₄, VASP's first run ended with a residual of over 0.02 in its density, so the shifts are a second's, which left the kinetic energy's density unmixed.", "check_against_measurements": {"summary": "The barriers were compared with published measurements on 249 pairs, whatever face was measured and with a pair's two barriers related by its measured gap, and were 0.45 eV off for electrons and 0.53 for holes (root mean square), with the largest misses on wide gaps. Their differences between two substrates under one metal beat predicting none, though for electrons only narrowly without the gaps of over 5 eV, but those between two metals on one substrate didn't: they were 0.44 eV off against 0.38, though 70% of those measured at 0.2 eV or more had the right sign. The works were compared with those of 62 pairs, mostly from liquid drops on ceramics or glass and then raised by 28% (the median by which the solid metals' calculated surface energies exceed their liquids' measured surface tensions), and were 0.76 J/m² too high on average, most of all on nitrides, SiC and diamond, and their differences were worse than predicting none (1.04 against 0.54 J/m²). The dipole is unchecked. Where two metals' barriers were calculated to differ by 0.65 eV or more, the measured difference was typically a third of that, so a ranking of metals is the calculation's, and may not hold in real contacts. The 25 electron barriers that were calculated at 0.6 eV or less, with 1.5 eV or more for holes, were 0.5 eV too low on average. About a fifth of the library was added after this comparison: most of its magnets, ordered alloys and semimetals, every crystal of over 24 atoms, and those with Pr, Nd or a noble gas. Eleven electron barriers with those metals, seven of them Cr's, were then 0.77 eV off, or 0.43 without Cr on BN, which was 2.2 eV too low. Three more were stopped unfinished.", "properties": {"electron barrier": {"bar": "missed, with an error in a change of substrate of 0.63 eV, against a bar of 0.40 and 1.31 for predicting no change", "least_change_taken_as_resolved": "0.65 eV"}, "hole barrier": {"bar": "missed, with an error in a change of substrate of 0.80 eV, against a bar of 0.40 and 1.71 for predicting no change", "least_change_taken_as_resolved": "0.8 eV"}}, "failed": {"a barrier's change between two metals on one substrate": "an error of 0.44 eV, against a bar of 0.40 and 0.38 for predicting no change", "work of separation": "an error in a change of 1.04 J/m², against a bar of 0.45 and 0.54 for predicting no change"}}, "known_limit": "Against measurements of liquid metals on crystals with a gap, this method's works of separation did worse than predicting no change. They are those of ideal, clean faces, and can be many times the measured ones, above all on diamond, SiC and nitrides. Our DFT code often warns that a k-mesh, which is shifted off Γ, lacks the crystal's symmetry. For 107 bulk crystals with that warning, the HSE06 gaps were within 0.1 eV of VASP's. Its effect on the slabs is untested.", "warnings": ["Nothing tests how far the two crystals would react in time, or whether this interface could be grown. Other faces, endings or oxygen contents can give very different values."], "caution": "Some of these results are doubtful; see the notes after them.", "substrate": {"formula": "ZnGa2O4", "space_group": "Fd-3m", "lattice_lengths_A": [8.322, 8.322, 8.322], "face": "(100)", "cells_in_the_ending": 1, "outer_planes_before_relaxing": "GaO₂, Zn at 1.1 Å, Ga₂O₄ at 2.2 Å (the cut goes through a plane of Ga₂O₄, and leaves it partly filled, with GaO₂)", "on_the_relaxed_bare_face": "each element's outermost atom lies at a depth of 0.0 Å for O, 1.1 Å for Ga and 1.4 Å for Zn", "hse06_gap_eV": 4.41, "r2scan_rvv10_gap_without_spin_orbit_coupling_eV": 3.2, "spin_orbit_coupling_included": true, "bare_ionisation_energy_eV": 8.93, "bare_electron_affinity_eV": 4.51}, "film": {"formula": "NbRh3", "space_group": "Pm-3m", "lattice_lengths_A": [3.86, 3.86, 3.86], "face": "(100)", "cells_in_the_ending": 1, "outer_planes_before_relaxing": "NbRh, Rh₂ at 1.9 Å", "on_the_relaxed_bare_face": "each element's outermost atom lies at a depth of 0.0 Å for Rh and 0.0 Å for Nb", "note": "The lattice lengths are the unstrained crystal's, and the bare levels the strained film's.", "bare_work_function_eV": 4.95}, "fit": "5 cells of NbRh₃(100) on 2 of ZnGa₂O₄(100), with [02-1] along [001], in 69.3 Å² and 186 atoms; the film is strained by −3.6% and −3.6% in the plane and +3.5% along its normal", "values": {"electron_barrier_eV": 0.7, "hole_barrier_eV": 3.71, "work_of_separation_J_per_m2": 2.77, "shortest_distance_across_A": 1.9, "interface_dipole_eV": -0.26}, "standard_errors": {}, "definitions": {"electron_barrier_eV": "The substrate's conduction edge less the Fermi level.", "hole_barrier_eV": "The Fermi level less the substrate's valence edge.", "work_of_separation_J_per_m2": "The energy to part the interface into two relaxed slabs, with the film still strained.", "shortest_distance_across_A": "The shortest distance between an atom of the substrate and one of the film.", "interface_dipole_eV": "How far joining raises the film's levels against the substrate's, from where a common vacuum level puts them."}, "search": ["the learned potential PET-MAD, with D3's dispersion, relaxed 48 placings of 4 pairs of endings, and has a work of separation of 3.23 J/m² for this one, against its own bare slabs", "ZnGa₂O₄ ends, before relaxing and in one cell of its face, in GaO₂, Zn at 1.1 Å, Ga₂O₄ at 2.2 Å (the cut goes through a plane of Ga₂O₄, and leaves it partly filled, with GaO₂)", "NbRh₃ ends, before relaxing and in one cell of its face, in NbRh, Rh₂ at 1.9 Å"], "other_endings": ["with ZnGa₂O₄ ending in another arrangement of the same planes, the search's own cells rank 0.63 J/m² behind in the same DFT, and that pair was taken no further", "with NbRh₃ ending in Rh₂, NbRh at 1.9 Å, the search's own cells rank 1.07 J/m² behind in the same DFT, and that pair was taken no further"], "bonding": "shortest distance across 1.90 Å (Nb–O, the film's atom first); contacts within 1.17 times their covalent radii and 0.7 Å of both atoms' shortest: Nb–O 8.7 per nm² at 1.90–2.30 Å, Rh–O 7.2 per nm² at 2.13–2.30 Å, Rh–Ga 4.3 per nm² at 2.41–2.91 Å, Rh–Zn 2.9 per nm² at 2.59–2.63 Å, Nb–Ga 2.9 per nm² at 2.71–2.86 Å, Nb–Zn 1.4 per nm² at 2.79 Å", "structure": {"cell_A": [[5.885, 5.885, 0.0], [-5.885, 5.885, 0.0], [0.0, 0.0, 44.8]], "symbols": "O Ga O Zn O O Ga Ga O O Zn O O Ga Ga O O Zn O O Ga Ga O O Zn O O Ga Ga O O Zn O O Ga Ga O O Zn O O Ga Ga O O Zn O O Ga Ga O O Zn O O Ga Ga O O Zn O Ga O O Ga O Zn O O Ga Ga O O Zn O O Ga Ga O O Zn O O Ga Ga O O Zn O O Ga Ga O O Zn O O Ga Ga O O Zn O O Ga Ga O O Zn O O Ga Ga O O Zn O O Ga Ga O O Zn O Ga O Rh Rh Nb Rh Rh Rh Nb Rh Rh Rh Nb Rh Rh Rh Nb Rh Rh Rh Nb Rh Rh Rh Nb Rh Rh Rh Nb Rh Rh Rh Nb Rh Rh Rh Nb Rh Rh Rh Nb Rh Rh Rh Nb Rh Rh Rh Nb Rh Rh Rh Nb Rh Rh Rh Nb Rh Rh Rh Nb Rh", "substrate_atoms": 126, "positions_from_the_learned_potential_A": [[1.33, 3.34, 7.28], [-0.07, 4.23, 7.75], [-1.48, 5.25, 7.67], [2.41, 2.98, 8.74], [-0.05, 1.24, 9.59], [0.04, 4.49, 9.68], [-1.54, 5.88, 9.47], [-4.55, 5.91, 9.91], [2.82, 4.59, 9.82], [-3.04, 7.22, 9.68], [-0.01, 2.82, 10.75], [-4.29, 5.92, 11.79], [-1.64, 5.89, 11.63], [-2.92, 7.36, 11.78], [2.95, 4.43, 11.78], [-1.61, 8.83, 11.86], [1.62, 2.93, 11.86], [5.8, 5.88, 12.82], [2.94, 4.28, 13.76], [-2.94, 7.49, 13.76], [1.47, 2.94, 13.85], [-1.47, 8.83, 13.85], [0.0, 1.61, 13.95], [-0.0, 4.28, 13.95], [-2.94, 5.88, 14.89], [-1.34, 8.83, 15.84], [1.34, 2.94, 15.84], [-0.0, 4.41, 15.93], [0.0, 1.47, 15.93], [-4.55, 5.88, 16.03], [-1.34, 5.88, 16.03], [-2.94, 8.83, 16.97], [-0.0, 1.34, 17.92], [-0.0, 4.55, 17.92], [-1.47, 5.88, 18.01], [-4.41, 5.88, 18.01], [2.94, 4.55, 18.11], [-2.94, 7.22, 18.11], [0.0, 2.94, 19.05], [-4.28, 5.88, 20.0], [-1.61, 5.88, 20.0], [-2.94, 7.36, 20.09], [2.94, 4.41, 20.09], [-1.61, 8.83, 20.19], [1.61, 2.94, 20.19], [0.0, 11.74, 21.1], [2.94, 4.24, 22.08], [-2.95, 7.52, 22.08], [1.45, 2.95, 22.17], [-1.45, 8.82, 22.18], [-0.01, 1.58, 22.26], [0.01, 4.27, 22.31], [-2.86, 5.89, 23.03], [-1.34, 8.79, 24.19], [1.32, 2.86, 24.23], [0.0, 4.38, 24.36], [-0.05, 1.41, 24.18], [-4.53, 5.9, 24.4], [-1.37, 5.85, 24.37], [-2.89, 8.61, 25.39], [0.03, 4.3, 26.45], [2.87, 5.48, 25.6], [0.12, 7.45, 26.18], [1.33, 9.23, 7.28], [-0.07, 10.11, 7.75], [4.41, 5.25, 7.67], [2.41, 8.87, 8.74], [-0.05, 7.13, 9.59], [0.04, 10.37, 9.68], [4.34, 5.88, 9.47], [1.34, 5.91, 9.91], [-3.06, 4.59, 9.82], [2.85, 7.22, 9.68], [-0.01, 8.7, 10.75], [1.6, 5.92, 11.79], [4.25, 5.89, 11.63], [2.97, 7.36, 11.78], [-2.93, 4.43, 11.78], [-1.61, 2.94, 11.86], [1.62, 8.81, 11.86], [-0.08, 5.88, 12.82], [-2.94, 4.28, 13.76], [2.94, 7.49, 13.76], [1.47, 8.83, 13.85], [-1.47, 2.94, 13.85], [-0.0, 7.49, 13.95], [-0.0, 10.16, 13.95], [2.94, 5.88, 14.89], [-1.34, 2.94, 15.84], [1.34, 8.83, 15.84], [-0.0, 10.3, 15.93], [0.0, 7.36, 15.93], [1.34, 5.88, 16.03], [4.55, 5.88, 16.03], [2.94, 8.83, 16.97], [0.0, 7.22, 17.92], [-0.0, 10.43, 17.92], [4.41, 5.88, 18.01], [1.47, 5.88, 18.01], [-2.94, 4.55, 18.11], [2.94, 7.22, 18.11], [0.0, 8.83, 19.05], [1.61, 5.88, 20.0], [4.28, 5.88, 20.0], [2.94, 7.36, 20.09], [-2.94, 4.41, 20.09], [-1.61, 2.94, 20.19], [1.61, 8.83, 20.19], [0.0, 5.86, 21.12], [-2.94, 4.27, 22.07], [2.95, 7.54, 22.07], [1.44, 8.85, 22.17], [-1.45, 2.97, 22.15], [0.01, 7.46, 22.31], [-0.02, 10.17, 22.3], [2.97, 5.9, 22.99], [-1.31, 2.94, 24.19], [1.32, 8.87, 24.14], [-0.02, 10.27, 24.35], [0.05, 7.29, 24.28], [1.4, 5.75, 24.31], [4.54, 5.82, 24.33], [-2.94, 3.26, 25.28], [-0.01, 10.3, 26.44], [-3.09, 5.82, 25.71], [2.95, 7.32, 25.85], [-2.31, 9.07, 37.52], [1.22, 2.01, 37.52], [1.8, 3.77, 35.67], [-2.9, 7.3, 35.64], [-2.32, 9.07, 33.64], [1.21, 2.0, 33.64], [1.81, 3.77, 31.71], [-2.9, 7.3, 31.66], [-2.31, 9.05, 29.7], [1.23, 2.02, 29.71], [1.76, 3.73, 27.71], [-2.95, 7.3, 27.65], [1.22, 7.89, 37.52], [-1.14, 6.71, 37.52], [-0.55, 8.48, 35.67], [0.63, 6.12, 35.64], [1.21, 7.89, 33.64], [-1.14, 6.71, 33.64], [-0.55, 8.48, 31.71], [0.63, 6.14, 31.65], [1.18, 7.9, 29.6], [-1.16, 6.71, 29.65], [-0.59, 8.49, 27.6], [0.69, 6.11, 27.71], [-3.49, 5.54, 37.52], [0.04, 10.24, 37.52], [-5.26, 6.12, 35.67], [1.8, 9.66, 35.64], [-3.49, 5.54, 33.64], [0.04, 10.24, 33.64], [-5.26, 6.12, 31.71], [1.8, 9.64, 31.65], [-3.52, 5.56, 29.68], [0.03, 10.24, 29.65], [-5.33, 6.11, 27.73], [1.9, 9.78, 27.66], [0.04, 4.36, 37.52], [-2.32, 3.18, 37.52], [-1.73, 4.95, 35.67], [-0.55, 2.59, 35.64], [0.04, 4.36, 33.64], [-2.32, 3.18, 33.64], [-1.73, 4.96, 31.71], [-0.56, 2.6, 31.67], [0.06, 4.37, 29.71], [-2.32, 3.22, 29.67], [-1.63, 4.88, 27.77], [-0.5, 2.5, 27.78], [4.75, 6.71, 37.52], [2.39, 5.54, 37.52], [2.98, 7.3, 35.67], [4.16, 4.95, 35.64], [4.74, 6.71, 33.64], [2.39, 5.54, 33.64], [2.97, 7.3, 31.7], [4.16, 4.96, 31.66], [4.76, 6.71, 29.68], [2.39, 5.52, 29.66], [3.02, 7.36, 27.75], [4.09, 4.91, 27.74]], "relaxed_positions_A": [[1.33, 3.34, 7.28], [-0.07, 4.23, 7.75], [-1.48, 5.25, 7.67], [2.41, 2.98, 8.74], [-0.05, 1.24, 9.59], [0.04, 4.49, 9.68], [-1.54, 5.88, 9.47], [-4.55, 5.91, 9.91], [2.82, 4.59, 9.82], [-3.04, 7.22, 9.68], [-0.01, 2.82, 10.75], [-4.29, 5.92, 11.79], [-1.64, 5.89, 11.63], [-2.92, 7.36, 11.78], [2.95, 4.43, 11.78], [-1.61, 8.83, 11.86], [1.62, 2.93, 11.86], [5.8, 5.88, 12.82], [2.94, 4.28, 13.76], [-2.94, 7.49, 13.76], [1.47, 2.94, 13.85], [-1.47, 8.83, 13.85], [0.0, 1.61, 13.95], [0.0, 4.28, 13.95], [-2.94, 5.88, 14.89], [-1.34, 8.83, 15.84], [1.34, 2.94, 15.84], [0.0, 4.41, 15.93], [0.0, 1.47, 15.93], [-4.55, 5.88, 16.03], [-1.34, 5.88, 16.03], [-2.94, 8.83, 16.97], [0.0, 1.34, 17.92], [0.0, 4.55, 17.92], [-1.47, 5.88, 18.01], [-4.41, 5.88, 18.01], [2.94, 4.55, 18.11], [-2.94, 7.22, 18.11], [0.0, 2.94, 19.05], [-4.28, 5.88, 20.0], [-1.61, 5.88, 20.0], [-2.94, 7.36, 20.09], [2.94, 4.41, 20.09], [-1.61, 8.83, 20.19], [1.61, 2.94, 20.19], [-0.0, 11.75, 21.14], [2.94, 4.25, 22.06], [-2.95, 7.52, 22.06], [1.45, 2.95, 22.2], [-1.45, 8.83, 22.2], [-0.01, 1.58, 22.28], [0.0, 4.27, 22.29], [-2.9, 5.89, 23.04], [-1.35, 8.79, 24.17], [1.31, 2.86, 24.2], [-0.02, 4.38, 24.4], [-0.05, 1.41, 24.24], [-4.5, 5.89, 24.38], [-1.39, 5.85, 24.35], [-2.89, 8.64, 25.41], [-0.01, 4.3, 26.43], [2.8, 5.46, 25.65], [0.1, 7.46, 26.16], [1.33, 9.23, 7.28], [-0.07, 10.11, 7.75], [4.41, 5.25, 7.67], [2.41, 8.87, 8.74], [-0.05, 7.13, 9.59], [0.04, 10.37, 9.68], [4.34, 5.88, 9.47], [1.34, 5.91, 9.91], [-3.06, 4.59, 9.82], [2.85, 7.22, 9.68], [-0.01, 8.7, 10.75], [1.6, 5.92, 11.79], [4.25, 5.89, 11.63], [2.97, 7.36, 11.78], [-2.93, 4.43, 11.78], [-1.61, 2.94, 11.86], [1.62, 8.81, 11.86], [-0.08, 5.88, 12.82], [-2.94, 4.28, 13.76], [2.94, 7.49, 13.76], [1.47, 8.83, 13.85], [-1.47, 2.94, 13.85], [0.0, 7.49, 13.95], [0.0, 10.16, 13.95], [2.94, 5.88, 14.89], [-1.34, 2.94, 15.84], [1.34, 8.83, 15.84], [0.0, 10.3, 15.93], [0.0, 7.36, 15.93], [1.34, 5.88, 16.03], [4.55, 5.88, 16.03], [2.94, 8.83, 16.97], [0.0, 7.22, 17.92], [0.0, 10.43, 17.92], [4.41, 5.88, 18.01], [1.47, 5.88, 18.01], [-2.94, 4.55, 18.11], [2.94, 7.22, 18.11], [0.0, 8.83, 19.05], [1.61, 5.88, 20.0], [4.28, 5.88, 20.0], [2.94, 7.36, 20.09], [-2.94, 4.41, 20.09], [-1.61, 2.94, 20.19], [1.61, 8.83, 20.19], [0.0, 5.86, 21.15], [-2.94, 4.26, 22.05], [2.94, 7.53, 22.06], [1.44, 8.84, 22.18], [-1.45, 2.96, 22.18], [0.0, 7.46, 22.3], [-0.01, 10.16, 22.28], [2.99, 5.9, 23.03], [-1.33, 2.94, 24.17], [1.33, 8.87, 24.13], [-0.01, 10.27, 24.39], [0.03, 7.29, 24.3], [1.38, 5.76, 24.29], [4.55, 5.81, 24.32], [-2.95, 3.24, 25.31], [0.03, 10.31, 26.42], [-3.05, 5.85, 25.72], [2.96, 7.29, 25.86], [-2.28, 9.09, 37.54], [1.25, 2.03, 37.54], [1.83, 3.79, 35.68], [-2.87, 7.32, 35.66], [-2.29, 9.09, 33.66], [1.24, 2.03, 33.66], [1.85, 3.79, 31.7], [-2.87, 7.33, 31.67], [-2.29, 9.07, 29.68], [1.24, 2.03, 29.68], [1.81, 3.76, 27.72], [-2.92, 7.31, 27.63], [1.25, 7.91, 37.54], [-1.11, 6.74, 37.54], [-0.52, 8.5, 35.68], [0.66, 6.15, 35.66], [1.24, 7.91, 33.66], [-1.11, 6.74, 33.66], [-0.52, 8.5, 31.71], [0.66, 6.16, 31.65], [1.23, 7.91, 29.6], [-1.12, 6.74, 29.63], [-0.51, 8.49, 27.64], [0.69, 6.1, 27.69], [-3.46, 5.56, 37.54], [0.07, 10.27, 37.54], [-5.23, 6.15, 35.68], [1.83, 9.68, 35.66], [-3.46, 5.56, 33.66], [0.07, 10.27, 33.66], [-5.22, 6.15, 31.7], [1.83, 9.66, 31.65], [-3.47, 5.58, 29.67], [0.07, 10.26, 29.68], [-5.31, 6.14, 27.73], [1.89, 9.76, 27.63], [0.07, 4.38, 37.54], [-2.28, 3.21, 37.54], [-1.7, 4.97, 35.68], [-0.52, 2.62, 35.66], [0.07, 4.38, 33.66], [-2.29, 3.2, 33.66], [-1.71, 4.98, 31.7], [-0.53, 2.62, 31.67], [0.08, 4.4, 29.71], [-2.3, 3.23, 29.65], [-1.61, 4.91, 27.81], [-0.47, 2.55, 27.7], [4.78, 6.74, 37.54], [2.42, 5.56, 37.54], [3.01, 7.32, 35.68], [4.19, 4.97, 35.66], [4.77, 6.74, 33.66], [2.42, 5.56, 33.66], [3.01, 7.31, 31.72], [4.19, 4.97, 31.66], [4.8, 6.74, 29.66], [2.44, 5.55, 29.64], [3.05, 7.37, 27.76], [4.17, 4.95, 27.74]], "largest_force_eV_per_A": 0.079}, "notes_on_the_results": {"warnings": ["ZnGa₂O₄'s bare levels, and so the dipole, are those of its partly filled plane, and may be far from a real surface's. So may the line-up, where the crystals hardly bond.", "The joined cell has rearranged, moving an atom of O in ZnGa₂O₄ by 3.1 Å, and another search could end elsewhere.", "The crystals have begun to react or mix, and the values include that. These atoms have lost at least half of their shortest bonds to their own crystal, and are bonded to the other: 2 O of ZnGa₂O₄ (from Ga to Nb) and 1 O of ZnGa₂O₄ (from Zn to Nb).", "Alone, the slab of ZnGa₂O₄ has rearranged, moving an atom of O by 2.9 Å. Its bare levels are that slab's, and the work is measured against it.", "The method joins the film to the table's slab again only where under 0.5 J/m² of work is left, so this joined cell is the search's own, and may not be the lowest. A lower one would have a higher work, and could have another line-up and dipole.", "The comparison with measurements had each search's own bare slabs and joined cell, so it doesn't test a work that is found this way."]}, "run_times": ["structure search with the learned potential PET-MAD and D3 (186 atoms): 850 s on 16 vCPUs (AMD EPYC).", "r²SCAN+rVV10 potentials and edges of a bulk crystal in our DFT code (14 atoms): 4 s on 16 vCPUs (AMD EPYC).", "HSE06 band edges of a bulk crystal in our DFT code (14 atoms): 18 s on 16 vCPUs (Intel Xeon).", "r²SCAN+rVV10 relaxation of a slab in our DFT code, 7 runs (60 to 186 atoms): 79 to 705 s each on 16 vCPUs (AMD EPYC, Intel Xeon).", "r²SCAN+rVV10 single point of a slab in our DFT code, 3 runs (186 atoms): 188 to 311 s each on 60 vCPUs (AMD EPYC, Intel Xeon).", "r²SCAN+rVV10 single point of a slab in our DFT code, 4 runs (60 to 126 atoms): 52 to 131 s each on 16 vCPUs (AMD EPYC).", "r²SCAN+rVV10 single point of the table's slab in our DFT code (126 atoms): 208 s on 16 vCPUs (Intel Xeon).", "HSE06 band edges of ZnGa₂O₄, at listed points and over the zone, in our DFT code (14 atoms): 19 s on 16 vCPUs (AMD EPYC)."]}